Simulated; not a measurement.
{"series": "The cleavage of 1T-ZrS2", "what_changes": "the plane", "about": "These values are gathered from the members' own records, and the series may have further members that aren't given here. A pair of members is compared in the methods that have both. The methods disagree on it if two put it in opposite orders, each by more than any stated margin, and it's otherwise too close to tell if one is within that margin. Signs are counted likewise. A percentage is null where the mean size is within the margin. Agreement between methods doesn't show that they're right.", "quantities": [{"quantity": "the lowest relaxed work of separation, in J/m²", "methods_and_checks": ["The work of separation is the energy to part the crystal at a cut, per unit area, and so is the sum of the two new faces' energies. The rigid one moves the two sides apart with no atom relaxed, and the traction is its slope with the opening. r²SCAN+rVV10 relaxed a member in VASP 6.6.1 (a patched build), and any other functional is a single point on its structures, strained to its own lattice but for HSE06 and r²SCAN+rVV10. On the cases calculated so far, the main method missed its check against published measurements, most of them taken from abstracts or at second hand: Griffith's toughness was off by 31% (0.18 MPa√m) at the median of 37 measured planes of brittle crystals, and too low in 25, and the order was right in 92% of the pairs whose measurements differ by over 30%. The plane of lowest toughness was one that is seen to cleave most readily in 36 of 47 crystals. "], "members": [{"member": "(0 0 0 1)", "r2SCAN+rVV10": 0.311}, {"member": "(1 0 -1 0)", "r2SCAN+rVV10": 1.318, "rev-vdW-DF2": 1.279, "optB88-vdW": 1.332}]}, {"quantity": "the rigid work of separation, in J/m²", "methods_and_checks": ["The work of separation is the energy to part the crystal at a cut, per unit area, and so is the sum of the two new faces' energies. The rigid one moves the two sides apart with no atom relaxed, and the traction is its slope with the opening. r²SCAN+rVV10 relaxed a member in VASP 6.6.1 (a patched build), and any other functional is a single point on its structures, strained to its own lattice but for HSE06 and r²SCAN+rVV10. On the cases calculated so far, the main method missed its check against published measurements, most of them taken from abstracts or at second hand: Griffith's toughness was off by 31% (0.18 MPa√m) at the median of 37 measured planes of brittle crystals, and too low in 25, and the order was right in 92% of the pairs whose measurements differ by over 30%. The plane of lowest toughness was one that is seen to cleave most readily in 36 of 47 crystals. "], "members": [{"member": "(0 0 0 1)", "r2SCAN+rVV10": 0.311}, {"member": "(1 0 -1 0)", "r2SCAN+rVV10": 2.15, "rev-vdW-DF2": 1.992, "optB88-vdW": 2.03}]}, {"quantity": "the peak of the rigid traction, in GPa", "methods_and_checks": ["The work of separation is the energy to part the crystal at a cut, per unit area, and so is the sum of the two new faces' energies. The rigid one moves the two sides apart with no atom relaxed, and the traction is its slope with the opening. r²SCAN+rVV10 relaxed a member in VASP 6.6.1 (a patched build), and any other functional is a single point on its structures, strained to its own lattice but for HSE06 and r²SCAN+rVV10. On the cases calculated so far, the main method missed its check against published measurements, most of them taken from abstracts or at second hand: Griffith's toughness was off by 31% (0.18 MPa√m) at the median of 37 measured planes of brittle crystals, and too low in 25, and the order was right in 92% of the pairs whose measurements differ by over 30%. The plane of lowest toughness was one that is seen to cleave most readily in 36 of 47 crystals. "], "members": [{"member": "(0 0 0 1)", "r2SCAN+rVV10": 1.53}, {"member": "(1 0 -1 0)", "r2SCAN+rVV10": 14.6, "rev-vdW-DF2": 13.8, "optB88-vdW": 13.6}]}, {"quantity": "Griffith's toughness at its least, in MPa√m", "methods_and_checks": ["The work of separation is the energy to part the crystal at a cut, per unit area, and so is the sum of the two new faces' energies. The rigid one moves the two sides apart with no atom relaxed, and the traction is its slope with the opening. r²SCAN+rVV10 relaxed a member in VASP 6.6.1 (a patched build), and any other functional is a single point on its structures, strained to its own lattice but for HSE06 and r²SCAN+rVV10. On the cases calculated so far, the main method missed its check against published measurements, most of them taken from abstracts or at second hand: Griffith's toughness was off by 31% (0.18 MPa√m) at the median of 37 measured planes of brittle crystals, and too low in 25, and the order was right in 92% of the pairs whose measurements differ by over 30%. The plane of lowest toughness was one that is seen to cleave most readily in 36 of 47 crystals. "], "members": [{"member": "(0 0 0 1)", "r2SCAN+rVV10": 0.104}, {"member": "(1 0 -1 0)", "r2SCAN+rVV10": 0.298}]}]}